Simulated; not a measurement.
{"formula": "IrNb3(PO4)6", "space_group": "R3", "property": "Raman spectrum", "method": {"name": "harmonic modes at Γ, from force constants, Born charges and Raman tensors by perturbation theory in r²SCAN, with Placzek's formula for a powder's areas at 532 nm and 300 K, off resonance", "program": "The DFT code, with our own scripts for the modes, their symmetries and their areas", "known_error": "In our tests on 40 insulators, half of 110 measured Raman lines were met within 1.4%, and nine in ten within 7%; the line of largest area was the one that is measured strongest in 8 of 10 crystals (whose spectra we took from memory), and no efficiency was set against a measured one."}, "notes": ["Strongest means of largest area. Widths aren't calculated, and a narrow line may stand taller.", "Only a few kinds of bond are examined in naming a mode's motion, so it may also stretch others.", "Polar modes are given at their transverse frequencies, with only the Raman area that is scattered within about 15 cm⁻¹ of those. Their longitudinal and oblique waves scatter at other frequencies, and are left out of the lines, the total and the shares.", "Stability away from Γ wasn't calculated.", "The values leave out spin–orbit coupling.", "The remaining notes are on the crystal's structure and ground state.", "In our tests on compounds of Rh, Ir, Pd, Pt or Au with oxygen or a halogen, the gap in r²SCAN was typically 30 to 50% narrower than HSE06's, which may itself be too wide.", "With spin–orbit coupling a gap in r²SCAN is usually too narrow, so it needn't be nearer the real one than the gap without."], "caution": "Some of these results are doubtful; see the notes after them.", "values": {"lines_allowed_by_symmetry": 66, "strongest_line_cm-1": 1235, "strongest_line_percent_of_area": 50, "strongest_line_efficiency_1e-9_per_cm_per_sr": 7500, "total_efficiency_1e-9_per_cm_per_sr": 15000, "lines": [{"frequency_cm-1": 68, "symmetry": "E", "area_percent_of_strongest": 2, "kinetic_energy_and_motion": "O 84%; turns PO₄ groups"}, {"frequency_cm-1": 98, "symmetry": "A", "area_percent_of_strongest": "<1", "kinetic_energy_and_motion": "O 66%, Ir 21%; turns PO₄ groups"}, {"frequency_cm-1": 117, "symmetry": "E", "area_percent_of_strongest": "<1", "kinetic_energy_and_motion": "O 79%; turns PO₄ groups"}, {"frequency_cm-1": 133, "symmetry": "A", "area_percent_of_strongest": "<1", "kinetic_energy_and_motion": "O 47%, Nb 38%"}, {"frequency_cm-1": 133, "symmetry": "E", "area_percent_of_strongest": "<1", "kinetic_energy_and_motion": "O 57%, P 16%"}, {"frequency_cm-1": 136, "symmetry": "A", "area_percent_of_strongest": "<1", "kinetic_energy_and_motion": "O 71%; turns PO₄ groups"}, {"frequency_cm-1": 149, "symmetry": "E", "area_percent_of_strongest": "<1", "kinetic_energy_and_motion": "O 57%, Nb 26%"}, {"frequency_cm-1": 151, "symmetry": "E", "area_percent_of_strongest": "<1", "kinetic_energy_and_motion": "O 53%, Nb 25%"}, {"frequency_cm-1": 153, "symmetry": "A", "area_percent_of_strongest": "<1", "kinetic_energy_and_motion": "O 64%, Nb 21%"}, {"frequency_cm-1": 165, "symmetry": "A", "area_percent_of_strongest": 4, "kinetic_energy_and_motion": "O 70%, P 18%; shifts PO₄ groups"}, {"frequency_cm-1": 168, "symmetry": "A", "area_percent_of_strongest": "<1", "kinetic_energy_and_motion": "O 67%, P 20%"}, {"frequency_cm-1": 176, "symmetry": "E", "area_percent_of_strongest": "<1", "kinetic_energy_and_motion": "O 48%, Nb 26%"}, {"frequency_cm-1": 205, "symmetry": "E", "area_percent_of_strongest": "<1", "kinetic_energy_and_motion": "O 78%"}, {"frequency_cm-1": 210, "symmetry": "A", "area_percent_of_strongest": "<1", "kinetic_energy_and_motion": "O 91%; turns PO₄ groups"}, {"frequency_cm-1": 221, "symmetry": "A", "area_percent_of_strongest": "<1", "kinetic_energy_and_motion": "O 80%"}, {"frequency_cm-1": 229, "symmetry": "E", "area_percent_of_strongest": "<1", "kinetic_energy_and_motion": "O 78%"}, {"frequency_cm-1": 251, "symmetry": "E", "area_percent_of_strongest": 1, "kinetic_energy_and_motion": "O 75%, Nb 17%"}, {"frequency_cm-1": 251, "symmetry": "A", "area_percent_of_strongest": 2, "kinetic_energy_and_motion": "O 68%"}, {"frequency_cm-1": 260, "symmetry": "A", "area_percent_of_strongest": 1, "kinetic_energy_and_motion": "O 58%, Nb 37%"}, {"frequency_cm-1": 269, "symmetry": "E", "area_percent_of_strongest": "<1", "kinetic_energy_and_motion": "O 78%, Nb 15%; turns PO₄ groups"}, {"frequency_cm-1": 282, "symmetry": "A", "area_percent_of_strongest": 1, "kinetic_energy_and_motion": "O 65%, Nb 29%"}, {"frequency_cm-1": 293, "symmetry": "E", "area_percent_of_strongest": 1, "kinetic_energy_and_motion": "O 64%, Nb 19%"}, {"frequency_cm-1": 305, "symmetry": "A", "area_percent_of_strongest": 7, "kinetic_energy_and_motion": "O 75%"}, {"frequency_cm-1": 309, "symmetry": "E", "area_percent_of_strongest": 2, "kinetic_energy_and_motion": "O 74%, Nb 22%"}, {"frequency_cm-1": 316, "symmetry": "A", "area_percent_of_strongest": 2, "kinetic_energy_and_motion": "O 85%"}, {"frequency_cm-1": 332, "symmetry": "E", "area_percent_of_strongest": "<1", "kinetic_energy_and_motion": "O 86%"}, {"frequency_cm-1": 335, "symmetry": "E", "area_percent_of_strongest": "<1", "kinetic_energy_and_motion": "O 78%, Nb 16%"}, {"frequency_cm-1": 360, "symmetry": "A", "area_percent_of_strongest": 2, "kinetic_energy_and_motion": "O 72%, Nb 18%"}, {"frequency_cm-1": 366, "symmetry": "E", "area_percent_of_strongest": 3, "kinetic_energy_and_motion": "O 81%"}, {"frequency_cm-1": 367, "symmetry": "A", "area_percent_of_strongest": 7, "kinetic_energy_and_motion": "O 86%"}, {"frequency_cm-1": 382, "symmetry": "E", "area_percent_of_strongest": "<1", "kinetic_energy_and_motion": "O 87%"}, {"frequency_cm-1": 405, "symmetry": "E", "area_percent_of_strongest": "<1", "kinetic_energy_and_motion": "O 93%; bends PO₄ groups"}, {"frequency_cm-1": 425, "symmetry": "A", "area_percent_of_strongest": "<1", "kinetic_energy_and_motion": "O 96%; bends PO₄ groups"}, {"frequency_cm-1": 432, "symmetry": "E", "area_percent_of_strongest": "<1", "kinetic_energy_and_motion": "O 98%; bends PO₄ groups"}, {"frequency_cm-1": 443, "symmetry": "A", "area_percent_of_strongest": "<1", "kinetic_energy_and_motion": "O 95%; bends PO₄ groups"}, {"frequency_cm-1": 450, "symmetry": "A", "area_percent_of_strongest": "<1", "kinetic_energy_and_motion": "O 87%; bends PO₄ groups"}, {"frequency_cm-1": 450, "symmetry": "E", "area_percent_of_strongest": 1, "kinetic_energy_and_motion": "O 95%; bends PO₄ groups"}, {"frequency_cm-1": 454, "symmetry": "A", "area_percent_of_strongest": "<1", "kinetic_energy_and_motion": "O 91%; bends PO₄ groups"}, {"frequency_cm-1": 541, "symmetry": "E", "area_percent_of_strongest": "<1", "kinetic_energy_and_motion": "O 51%, P 47%; bends PO₄ groups"}, {"frequency_cm-1": 552, "symmetry": "A", "area_percent_of_strongest": "<1", "kinetic_energy_and_motion": "O 51%, P 41%; bends PO₄ groups"}, {"frequency_cm-1": 553, "symmetry": "E", "area_percent_of_strongest": "<1", "kinetic_energy_and_motion": "O 51%, P 48%; bends PO₄ groups"}, {"frequency_cm-1": 561, "symmetry": "A", "area_percent_of_strongest": "<1", "kinetic_energy_and_motion": "O 55%, P 44%; bends PO₄ groups"}, {"frequency_cm-1": 571, "symmetry": "E", "area_percent_of_strongest": "<1", "kinetic_energy_and_motion": "O 57%, P 37%; bends PO₄ groups"}, {"frequency_cm-1": 578, "symmetry": "A", "area_percent_of_strongest": "<1", "kinetic_energy_and_motion": "O 55%, P 44%; bends PO₄ groups"}, {"frequency_cm-1": 590, "symmetry": "E", "area_percent_of_strongest": "<1", "kinetic_energy_and_motion": "O 54%, P 35%; bends PO₄ groups"}, {"frequency_cm-1": 596, "symmetry": "A", "area_percent_of_strongest": "<1", "kinetic_energy_and_motion": "O 56%, P 33%; bends PO₄ groups"}, {"frequency_cm-1": 632, "symmetry": "A", "area_percent_of_strongest": "<1", "kinetic_energy_and_motion": "O 57%, P 43%; bends PO₄ groups"}, {"frequency_cm-1": 640, "symmetry": "E", "area_percent_of_strongest": "<1", "kinetic_energy_and_motion": "O 58%, P 38%; bends PO₄ groups"}, {"frequency_cm-1": 665, "symmetry": "E", "area_percent_of_strongest": "<1", "kinetic_energy_and_motion": "O 61%, P 31%; bends PO₄ groups"}, {"frequency_cm-1": 673, "symmetry": "A", "area_percent_of_strongest": "<1", "kinetic_energy_and_motion": "O 62%, P 29%; bends PO₄ groups"}, {"frequency_cm-1": 919, "symmetry": "E", "area_percent_of_strongest": "<1", "kinetic_energy_and_motion": "O 64%, P 36%; stretches P–O antisymmetrically"}, {"frequency_cm-1": 925, "symmetry": "A", "area_percent_of_strongest": "<1", "kinetic_energy_and_motion": "O 63%, P 36%; stretches P–O antisymmetrically"}, {"frequency_cm-1": 927, "symmetry": "E", "area_percent_of_strongest": "<1", "kinetic_energy_and_motion": "O 70%, P 30%; stretches P–O antisymmetrically"}, {"frequency_cm-1": 948, "symmetry": "A", "area_percent_of_strongest": "<1", "kinetic_energy_and_motion": "O 63%, P 36%; stretches P–O antisymmetrically"}, {"frequency_cm-1": 951, "symmetry": "E", "area_percent_of_strongest": "<1", "kinetic_energy_and_motion": "O 67%, P 32%; stretches P–O antisymmetrically"}, {"frequency_cm-1": 964, "symmetry": "E", "area_percent_of_strongest": "<1", "kinetic_energy_and_motion": "O 67%, P 33%; stretches P–O antisymmetrically"}, {"frequency_cm-1": 1053, "symmetry": "E", "area_percent_of_strongest": "<1", "kinetic_energy_and_motion": "O 91%; stretches P–O"}, {"frequency_cm-1": 1053, "symmetry": "A", "area_percent_of_strongest": "<1", "kinetic_energy_and_motion": "O 90%; stretches P–O"}, {"frequency_cm-1": 1059, "symmetry": "E", "area_percent_of_strongest": "<1", "kinetic_energy_and_motion": "O 94%; stretches P–O"}, {"frequency_cm-1": 1101, "symmetry": "A", "area_percent_of_strongest": 7, "kinetic_energy_and_motion": "O 98%; stretches P–O symmetrically"}, {"frequency_cm-1": 1134, "symmetry": "E", "area_percent_of_strongest": 1, "kinetic_energy_and_motion": "O 68%, P 32%; stretches P–O antisymmetrically"}, {"frequency_cm-1": 1137, "symmetry": "A", "area_percent_of_strongest": 3, "kinetic_energy_and_motion": "O 69%, P 31%; stretches P–O antisymmetrically"}, {"frequency_cm-1": 1180, "symmetry": "A", "area_percent_of_strongest": 15, "kinetic_energy_and_motion": "O 71%, P 29%; stretches P–O antisymmetrically"}, {"frequency_cm-1": 1182, "symmetry": "E", "area_percent_of_strongest": 3, "kinetic_energy_and_motion": "O 69%, P 31%; stretches P–O antisymmetrically"}, {"frequency_cm-1": 1200, "symmetry": "A", "area_percent_of_strongest": 16, "kinetic_energy_and_motion": "O 73%, P 27%; stretches P–O antisymmetrically"}, {"frequency_cm-1": 1235, "symmetry": "A", "area_percent_of_strongest": 100, "kinetic_energy_and_motion": "O 65%, P 35%; stretches P–O antisymmetrically"}], "optical_modes_by_where_symmetry_allows_them": {"Raman and infrared": "33A + 33E"}, "mean_electronic_permittivity": 3.86}, "structure": {"cell": {"a": 8.592, "c": 22.291}, "sites": [["Ir", "3a", 0, 0, 0.002], ["Nb", "3a", 0, 0, 0.2171], ["Nb", "3a", 0, 0, 0.4991], ["Nb", "3a", 0, 0, 0.7138], ["P", "9b", 0.0053, 0.2808, 0.105], ["P", "9b", 0.0067, 0.7179, 0.6079], ["O", "9b", 0.0067, 0.8188, 0.5508], ["O", "9b", 0.0041, 0.8153, 0.2664], ["O", "9b", 0.0565, 0.2152, 0.7605], ["O", "9b", 0.0719, 0.2209, 0.0525], ["O", "9b", 0.1471, 0.4786, 0.1167], ["O", "9b", 0.1587, 0.4743, 0.8297], ["O", "9b", 0.1764, 0.7146, 0.3278], ["O", "9b", 0.188, 0.7354, 0.614]], "relaxed_in": "r²SCAN", "starting_structure": "a guess, made by putting other elements into another crystal's structure, and relaxing or resizing it with learned potentials"}, "ground_state": {"method": "r²SCAN", "program": "dft", "energy_above_hull_meV_per_atom": 0, "magnetic_order": "none"}, "notes_on_the_results": {"notes": ["In the vibration at 1235 cm⁻¹, with the largest move of an atom taken as 0.1 Å, the first-order changes of length include −0.11 to +0.16 Å for P–O (1.49 to 1.55 Å long, and changing most at 1.49), +0.01 to +0.06 Å for Nb–O (1.94 to 1.99 Å long, and changing most at 1.94) and −0.09 to −0.06 Å for Ir–O (2.02 to 2.03 Å long).", "For the three strongest lines, the sites with at least 15% of the kinetic energy are: O8 (27%) and P2 (22%) in the A line at 1235 cm⁻¹; O1 (21%) and O5 (20%) in the A line at 1200 cm⁻¹; O7 (19%), O6 (18%) and O3 (16%) in the A line at 1180 cm⁻¹. An element's sites are numbered in the structure's order.", "With a least direct gap of only 1.32 eV in r²SCAN, the Raman strengths are rough, and in our test a gap of 1.2 eV gave ZnO the wrong strongest line. They grow fast as a gap narrows, so any error in the gap shows in them, and a laser of 2.33 eV that is near the real gap, or above it, gives other strengths, by resonance."]}, "run_times": {"this_property": ["r²SCAN DFPT Γ-point phonons, permittivity and Born charges with their ground state (34 atoms, 4×4×4 k-mesh, further k-points of its own for the field's response): 2.9 min on 16 vCPUs (AMD EPYC).", "r²SCAN DFPT Raman tensors and χ⁽²⁾ with their ground state (34 atoms, 3×3×3 k-mesh, further k-points of its own for the field's response): 4.7 min on 16 vCPUs (AMD EPYC).", "Together these used 2.0 vCPU-hours."]}}